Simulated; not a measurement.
{"property": "how strain changes a point defect's energies", "host": "wurtzite GaN", "formula": "GaN", "defect": "Fe on a site of Ga paired with O on a site of N", "symbol": "Fe_Ga–O_N", "method": "Plane-wave PAW DFT, in a supercell of 300 sites with one k-point at Γ, Gaussian smearing of 0.01 eV and no symmetry, at 0 K and without vibrations, dispersion or spin–orbit coupling. Each charge starts from its own lowest site, structure and spin, which a search of many sites, rebonded shapes and random moves had found in r²SCAN and HSE06, without strain and with an older build. HSE06 relaxed the atoms to 0.005 eV/Å without strain, and to 0.01 at each strain of the series. DD-r²SCAN and r²SCAN each moved the atoms again, without strain. Each method has its own lattice and elastic constants, and its cutoff's middle is 510 eV in HSE06, 570 eV in DD-r²SCAN and 570 eV in r²SCAN. DD-r²SCAN is a dielectric-dependent global hybrid on r²SCAN, whose 18.4% of exact exchange is the inverse of r²SCAN's optical permittivity. G₀W₀ gives only the slope of the host's gap, on r²SCAN's orbitals and lattice and among 6×6×2 k-points, and warned that its gap or screening isn't converged. Each relaxed cell was searched for lower electronic states, with an open shell's net spin held. A strained one starts from the unstrained structure and magnetic order, so another form may come lower under strain. Dipoles come from the stress less the perfect supercell's, averaged over the defect's own symmetry. Charged formation energies have Kumagai and Oba's correction, with r²SCAN's static permittivity and its slope in the strain. Their dipoles take the band edge's own slope, in place of the program's estimated offset.", "known_error": "Against measurements, and as a share of their mean size, HSE06 missed the volumes of 12 dopants in Si, Ge, GaAs and diamond by 20% on average, the pressure shifts of 16 levels in Si, Ge, GaAs and InP by 19%, and the traceless dipoles of 6 defects in Si and diamond by 26%, with every clear sign right. Most of those levels' shifts are largely the band's own. No other host was checked, and so no oxide or nitride.", "definitions": "Strain and stress are positive in tension. The conventional cell's a lies along x and its b in the plane of x and y, and tensors are listed as xx, yy, zz, yz, xz and xy. The elastic dipole is minus the formation energy's slope in the strain, with the atoms' chemical potentials fixed. The relaxation volume is that energy's slope in the pressure, where 1 Å³ is 6.24 meV/GPa. It's the crystal's change of volume at a fixed number of sites. An atom's listed neighbours are only its nearest, and may leave out bonds that are over about a tenth longer. A charged defect's values depend on where its electrons go, and have the Fermi level tied to the valence band's top unless they name the conduction band. Where a strain splits either edge, dipoles and slopes take its mean, while the series takes the highest valence state and the lowest conduction one. Under biaxial strain the crystal is a film on the named plane with a free face, and under uniaxial stress a bar along the named direction with free sides, both by linear elasticity. Slopes are for the printed orientation under each equivalent plane or direction. The series takes at each sign the one that lowers the energy most, as if the defect could turn. Each charge is oriented and turned by itself, so the difference of two charges' printed slopes needn't be a level's. The values hold only for the printed form and its copies under the host's symmetry. Any form on an unlike site or along an unlike bond (basal instead of along c, or the reverse) wasn't strained, though it can lie close in energy and have slopes of the other sign.", "notes": [], "host_crystal": {"space_group": "P6_3mc", "a_b_c_Å": {"HSE06": [3.185, 3.185, 5.178], "DD-r²SCAN": [3.171, 3.171, 5.157], "r²SCAN": [3.184, 3.184, 5.184]}, "volume_per_atom_Å3": {"HSE06": 11.37, "DD-r²SCAN": 11.23, "r²SCAN": 11.38}, "bulk_modulus_GPa": {"HSE06": 199, "DD-r²SCAN": 209, "r²SCAN": 196}, "elastic_constants_in_HSE06_GPa": {"C11": 368, "C12": 134, "C13": 96, "C33": 402, "C44": 101, "C66": 117}, "band_gap_eV": {"HSE06": 3.22, "DD-r²SCAN": 3.81, "r²SCAN": 2.37}, "gap_under_pressure_meV_per_GPa": {"HSE06": 38.6, "DD-r²SCAN": 37.6, "r²SCAN": 35.7, "G₀W₀": 46.2}, "dipole_to_add_per_unit_charge_for_the_conduction_band_in_HSE06_eV": [5.9, 5.9, 11.2, 0.0, 0.0, 0.0]}, "states": [{"charge": 1, "net_spin_μB": 5, "structure_in_HSE06": {"point_group_within_0.04_Å": "m", "in_words": "One O has 3 Ga at 2.02 to 2.04 Å and 1 Fe at 2.03 Å, and lies on a site of N, which in the perfect crystal has 4 neighbours at a mean 1.95 Å. One Fe has 3 N at 1.94 Å and 1 O at 2.03 Å, and lies on a site of Ga, which in the perfect crystal has 4 neighbours at a mean 1.95 Å. The largest moments, in μB, are 4.06 on Fe, 0.18 on N, 0.18 on N and 0.17 on N.", "nearest_atoms_Å": ["O -0.83 -0.48 -0.33", "Fe 0.83 0.48 0.33", "N 2.40 -0.46 -0.31", "N 0.80 2.31 -0.31", "N 0.80 0.46 2.27", "Ga -0.80 -2.38 0.35", "Ga -2.46 0.50 0.35", "Ga -0.80 -0.46 -2.37"]}, "Bader_charges_and_volumes_in_HSE06": "O -1.37 e and 13.0 Å³; Fe +1.64 e and 9.5 Å³; the perfect host's Ga +1.69 e and 9.1 Å³; the perfect host's N -1.69 e and 13.7 Å³", "elastic_dipole_eV": {"HSE06": [3.5, 3.0, -0.9, 0.2, 0.4, 0.4], "DD-r²SCAN": [3.7, 3.2, -0.9, 0.2, 0.4, 0.5], "r²SCAN": [3.7, 3.1, -0.8, 0.2, 0.4, 0.5]}, "relaxation_volume_Å3": {"HSE06": 1.5, "DD-r²SCAN": 1.5, "r²SCAN": 1.6}, "relaxation_volume_with_the_Fermi_level_at_the_conduction_band_Å3": {"HSE06": 7.7, "DD-r²SCAN": 7.6, "r²SCAN": 7.3}, "slopes_of_the_formation_energy": {"meV_per_%_of_biaxial_strain": {"(0 0 1)": {"HSE06": -69, "DD-r²SCAN": -73, "r²SCAN": -72}}, "meV_per_%_of_strain_under_uniaxial_stress": {"[1 0 0], [1 1 0]": {"HSE06": -27, "DD-r²SCAN": -28, "r²SCAN": -28}, "[0 1 0]": {"HSE06": -17, "DD-r²SCAN": -18, "r²SCAN": -17}}}}, {"charge": 0, "net_spin_μB": 4, "structure_in_HSE06": {"point_group_within_0.04_Å": "m", "in_words": "One O has 3 Ga at 1.96 to 1.98 Å and 1 Fe at 2.20 Å, and lies 0.15 Å from a site of N, which in the perfect crystal has 4 neighbours at a mean 1.95 Å. One Fe has 3 N at 1.98 to 2.07 Å and 1 O at 2.20 Å, and lies on a site of Ga, which in the perfect crystal has 4 neighbours at a mean 1.95 Å. The largest moments, in μB, are 3.55 on Fe.", "nearest_atoms_Å": ["O -0.91 -0.53 -0.32", "Fe 0.91 0.53 0.32", "Ga -0.79 -2.35 0.38", "Ga -2.43 0.49 0.38", "Ga -0.79 -0.46 -2.29", "N 2.48 -0.52 -0.30", "N 0.79 2.40 -0.30", "N 0.80 0.46 2.38"]}, "Bader_charges_and_volumes_in_HSE06": "O -1.37 e and 12.9 Å³; Fe +1.26 e and 11.1 Å³", "elastic_dipole_eV": {"HSE06": [3.9, 4.0, 2.3, 0.1, 0.2, -0.1], "DD-r²SCAN": [4.1, 4.2, 2.3, 0.1, 0.1, -0.1], "r²SCAN": [3.6, 3.5, 2.0, 0.0, -0.1, 0.1]}, "relaxation_volume_Å3": {"HSE06": 2.7, "DD-r²SCAN": 2.7, "r²SCAN": 2.5}, "slopes_of_the_formation_energy": {"meV_per_%_of_biaxial_strain": {"(0 0 1)": {"HSE06": -68, "DD-r²SCAN": -71, "r²SCAN": -61}}, "meV_per_%_of_strain_under_uniaxial_stress": {"[1 0 0], [1 1 0]": {"HSE06": -22, "DD-r²SCAN": -23, "r²SCAN": -21}, "[0 1 0]": {"HSE06": -25, "DD-r²SCAN": -26, "r²SCAN": -19}}}}], "levels": [{"transition": "(+1/0)", "above_the_valence_band_eV": {"HSE06": 1.92, "DD-r²SCAN": 2.27, "r²SCAN": 1.69}, "growth_of_its_distance_from_the_valence_band_meV_per_GPa": {"HSE06": 8, "DD-r²SCAN": 7, "r²SCAN": 5}, "growth_of_its_distance_from_the_conduction_band_meV_per_GPa": {"HSE06": 31, "DD-r²SCAN": 30, "r²SCAN": 30}}], "agreement_of_the_methods": "Each of the defect's volumes and slopes has 3 methods. Of the 11 that aren't close to zero, they agree on every sign, and their range is a median 8% of the largest size. They agree on the order of the charges' volumes.", "series_in_HSE06": {"hydrostatic_pressure": {"volume_change_%": [-1.5, 0.0, 1.5], "pressure_GPa": [3.09, 0.0, -2.88], "band_gap_eV": [3.341, 3.225, 3.11], "charge_+1": {"change_in_formation_energy_meV": [27, 0, -27], "the_same_at_the_conduction_band_meV": [143, 0, -142], "mean_distance_from_O_to_its_3_nearest_Ga_Å": [2.012, 2.024, 2.037], "mean_distance_from_Fe_to_its_3_nearest_N_Å": [1.93, 1.939, 1.948]}, "charge_0": {"change_in_formation_energy_meV": [51, 0, -52], "mean_distance_from_O_to_its_3_nearest_Ga_Å": [1.955, 1.966, 1.976], "mean_distance_from_Fe_to_its_3_nearest_N_Å": [1.999, 2.009, 2.019]}, "(+1/0)_above_the_valence_band_eV": [1.94, 1.916, 1.892]}, "biaxial_strain_on_(0 0 1)": {"strain_%": [-2.0, -1.0, 0.0, 1.0, 2.0], "stress_GPa": [-9.77, -4.71, 0.0, 4.37, 8.4], "volume_change_per_unit_strain": 1.52, "band_gap_eV": [3.321, 3.282, 3.225, 3.094, 2.944], "rise_of_the_valence_top_beyond_its_mean_slope_meV": [15, 4, 0, 62, 137], "charge_+1": {"change_in_formation_energy_meV": [135, 68, 0, -11, -16], "the_same_at_the_conduction_band_meV": [231, 125, 0, -142, -297], "mean_distance_from_O_to_its_3_nearest_Ga_Å": [2.003, 2.013, 2.024, 2.035, 2.046], "mean_distance_from_Fe_to_its_3_nearest_N_Å": [1.922, 1.93, 1.939, 1.948, 1.957]}, "charge_0": {"change_in_formation_energy_meV": [102, 64, 0, -72, -150], "mean_distance_from_O_to_its_3_nearest_Ga_Å": [1.949, 1.958, 1.966, 1.974, 1.982], "mean_distance_from_Fe_to_its_3_nearest_N_Å": [1.988, 1.999, 2.009, 2.019, 2.029]}, "(+1/0)_above_the_valence_band_eV": [1.883, 1.912, 1.916, 1.855, 1.782]}, "uniaxial_stress_along_[1 0 0]_unless_another_is_named": {"strain_%": [-1.0, 0.0, 1.0], "stress_GPa": [-3.15, 0.0, 3.02], "volume_change_per_unit_strain": 0.52, "band_gap_eV": [3.206, 3.225, 3.166], "rise_of_the_valence_top_beyond_its_mean_slope_meV": [39, 0, 36], "charge_+1": {"direction": ["[0 1 0]", null, "[1 0 0]"], "change_in_formation_energy_meV": [53, 0, 7], "the_same_at_the_conduction_band_meV": [34, 0, -52], "mean_distance_from_O_to_its_3_nearest_Ga_Å": [2.018, 2.024, 2.027], "mean_distance_from_Fe_to_its_3_nearest_N_Å": [1.935, 1.939, 1.941]}, "charge_0": {"direction": ["[1 0 0]", null, "[0 1 0]"], "change_in_formation_energy_meV": [19, 0, -27], "mean_distance_from_O_to_its_3_nearest_Ga_Å": [1.965, 1.966, 1.972], "mean_distance_from_Fe_to_its_3_nearest_N_Å": [2.007, 2.009, 2.015]}, "(+1/0)_above_the_valence_band_eV": [1.882, 1.916, 1.882]}}, "run_times": ["HSE06 relaxation and search for lower states of the perfect supercell, in the DFT code (300 atoms): 44 s on one H100.", "HSE06 relaxation and search for lower states, in the DFT code, 2 runs (300 atoms): 48 to 133 s each on one H100.", "HSE06 relaxations and searches for lower states under strain of the perfect supercell, in the DFT code, 4 runs (300 atoms): 83 to 145 s each on one H200.", "HSE06 relaxations and searches for lower states under strain, in the DFT code, 2 runs (300 atoms): 303 to 880 s each on one H100.", "DD-r²SCAN relaxation and search for lower states of the perfect supercell, in the DFT code (300 atoms): 58 s on one H200.", "DD-r²SCAN relaxation and search for lower states, in the DFT code, 2 runs (300 atoms): 60 to 135 s each on one H100.", "r²SCAN relaxation and search for lower states of the perfect supercell, in the DFT code (300 atoms): 103 s on 32 vCPUs (AMD EPYC).", "r²SCAN relaxation and search for lower states, in the DFT code, 2 runs (300 atoms): 242 to 623 s each on 32 vCPUs (AMD EPYC 9755)."]}